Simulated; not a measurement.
{"formula": "AgTiF5", "space_group": "C2/c", "property": "effective masses", "method": {"name": "r²SCAN without spin–orbit coupling or phonons, as the bare bands' conductivity masses, averaged over each edge's carriers at 300 K", "program": "The DFT code and BoltzTraP2 26.3.1"}, "notes": ["A carrier's mass is the harmonic mean over directions.", "The distance to the next band is the least at one k-point, among the states within 0.1 eV of the edge.", "Values are capped at 50 mₑ. A heavier mass is only rough, and the interpolation's noise can make it far too light.", "Coordinates of k are in the reciprocal axes of the conventional cell.", "The remaining notes are on the crystal's structure and ground state.", "r²SCAN puts Cu's and Ag's filled d levels too high, so such a compound's gap is typically 1 to 2 eV too narrow, and can close."], "caution": "Some of these results are doubtful; see the notes after them.", "structure": {"cell": {"a": 7.769, "b": 8.137, "c": 7.632, "beta": 118.66}, "sites": [["Ag", "4a", 0, 0, 0], ["Ti", "4b", 0, 0.5, 0], ["F", "4e", 0, 0.448, 0.25], ["F", "8f", 0.0355, 0.2823, 0.9668], ["F", "8f", 0.2299, 0.0298, 0.362]], "relaxed_in": "r²SCAN", "starting_structure": "a guess, made by putting other elements into another crystal's structure, and relaxing or resizing it with learned potentials"}, "values": {"electron_mass_mₑ": 3.6, "electron_masses_by_direction_mₑ": {"at 6° from c": 2.1, "at 6° from the normal to the bc plane": 2.7, "along b": "over 50"}, "electron_density_of_states_mass_mₑ": 7.8, "effective_density_of_conduction_states_at_300_K_per_cm3": 5.5e+20, "conduction_bottom_at": "zone-boundary point k = (0.5, 0.5, 0)", "distance_to_the_next_conduction_band_eV": 0.11, "hole_mass_mₑ": 3.2, "hole_masses_by_direction_mₑ": {"along b": 1.3, "at 5° from c": 10, "at 5° from the normal to the bc plane": 19}, "hole_density_of_states_mass_mₑ": 7.3, "effective_density_of_valence_states_at_300_K_per_cm3": 4.9e+20, "valence_top_at": "zone-boundary point k = (0.5, 0.5, 0)", "distance_to_the_next_valence_band_eV": 0.0}, "ground_state": {"method": "r²SCAN", "program": "dft", "energy_above_hull_meV_per_atom": 3, "magnetic_order": "none"}, "notes_on_the_results": {"notes": ["Electrons, whose edge lies at the zone-boundary point k = (0.5, 0.5, 0): 2.10 mₑ at 6° from c, 2.74 at 6° from the normal to the bc plane and 1400 along b, with a harmonic mean of 3.56. Their density-of-states mass, with all bands and valleys, is 7.84 mₑ. At the edge's own wavevector, the next band lies 0.21 eV higher. Among the states within 0.1 eV of the edge, that vertical distance falls to about 0.11 eV.", "The gap of these bands, 1.91 eV, is well under HSE06's with spin–orbit coupling, 3.36, so their edges may be other states than the real ones, or have other shapes."], "on_the_method": {"known_error": "We have no test on bands as narrow as its electrons' and holes', whose masses depend strongly on the functional, and whose real carriers often hop as small polarons."}}, "run_times": {"this_property": ["r²SCAN single point with band energies, 5 runs (14 atoms, 45 k-points): from 7 s (bands at 78 k-points) to 18 s (bands at 320 k-points) on 16 vCPUs (AMD EPYC), summing to 72 s.", "BoltzTraP2, band interpolation and Boltzmann transport (14 atoms, 8 bands, 601 irreducible k-points): 8 s on 4 vCPUs (Intel Xeon).", "Together these used 20 vCPU-minutes."]}}